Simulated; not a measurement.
{"material": "P4₂/mnm RuO₂(110) on Fm-3m K₂PdCl₆(100)", "family": "metals on semiconductors and insulators", "design": {"substrate": "K2PdCl6", "film": "RuO2", "fit": 1}, "method": "One abrupt interface between two stoichiometric slabs in vacuum, at 0 K, with the film strained to the substrate. Indices are on the axes of each space group's standard setting. Each crystal was relaxed beforehand in r²SCAN+rVV10 in VASP. The learned potential PET-MAD ranked its faces and endings, and with D3 chose the arrangement, and but for magnetic metals and some other magnets set the film's thinning and inner displacements and each slab's far face, which DFT holds as they are. r²SCAN+rVV10 in our DFT code (PAW, 480 eV, dipole correction) relaxed up to 6 Å on each side of the interface, and the same atoms of each slab alone, for up to three pairs of endings. The values are those of the pair with the highest work of separation less the cost of its two cuts, which is the potential's less what the bare slabs gain in DFT. Band edges are those of the unstrained bulk crystals in HSE06, plus any spin–orbit shift from r²SCAN in VASP, lined up by the atoms' potentials in each slab's middle, and followed to the interface along any field there.", "check_against_measurements": {"summary": "The barriers were compared with published measurements on 249 pairs, whatever face was measured and with a pair's two barriers related by its measured gap, and were 0.45 eV off for electrons and 0.53 for holes (root mean square), with the largest misses on wide gaps. Their differences between two substrates under one metal beat predicting none, though for electrons only narrowly without the gaps of over 5 eV, but those between two metals on one substrate didn't: they were 0.44 eV off against 0.38, though 70% of those measured at 0.2 eV or more had the right sign. The works were compared with those of 62 pairs, mostly from liquid drops on ceramics or glass and then raised by 28% (the median by which the solid metals' calculated surface energies exceed their liquids' measured surface tensions), and were 0.76 J/m² too high on average, most of all on nitrides, SiC and diamond, and their differences were worse than predicting none (1.04 against 0.54 J/m²). The dipole is unchecked. Where two metals' barriers were calculated to differ by 0.65 eV or more, the measured difference was typically a third of that, so a ranking of metals is the calculation's, and may not hold in real contacts. The 25 electron barriers that were calculated at 0.6 eV or less, with 1.5 eV or more for holes, were 0.5 eV too low on average. About a fifth of the library was added after this comparison: most of its magnets, ordered alloys and semimetals, every crystal of over 24 atoms, and those with Pr, Nd or a noble gas. Eleven electron barriers with those metals, seven of them Cr's, were then 0.77 eV off, or 0.43 without Cr on BN, which was 2.2 eV too low. Three more were stopped unfinished.", "properties": {"electron barrier": {"bar": "missed, with an error in a change of substrate of 0.63 eV, against a bar of 0.40 and 1.31 for predicting no change", "least_change_taken_as_resolved": "0.65 eV"}, "hole barrier": {"bar": "missed, with an error in a change of substrate of 0.80 eV, against a bar of 0.40 and 1.71 for predicting no change", "least_change_taken_as_resolved": "0.8 eV"}}, "failed": {"a barrier's change between two metals on one substrate": "an error of 0.44 eV, against a bar of 0.40 and 0.38 for predicting no change", "work of separation": "an error in a change of 1.04 J/m², against a bar of 0.45 and 0.54 for predicting no change"}}, "known_limit": "Against measurements of liquid metals on crystals with a gap, this method's works of separation did worse than predicting no change. They are those of ideal, clean faces, and can be many times the measured ones, above all on diamond, SiC and nitrides. Our DFT code often warns that a k-mesh, which is shifted off Γ, lacks the crystal's symmetry. For 107 bulk crystals with that warning, the HSE06 gaps were within 0.1 eV of VASP's. Its effect on the slabs is untested.", "warnings": ["Nothing tests how far the two crystals would react in time, or whether this interface could be grown. Other faces, endings or oxygen contents can give very different values."], "caution": "Some of these results are doubtful; see the notes after them.", "substrate": {"formula": "K2PdCl6", "space_group": "Fm-3m", "lattice_lengths_A": [9.62, 9.62, 9.62], "face": "(100)", "cells_in_the_ending": 1, "outer_planes_before_relaxing": "KCl, PdCl₄ at 2.4 Å (the cut goes through a plane of K₂Cl₂, and leaves it partly filled, with KCl)", "on_the_relaxed_bare_face": "each element's outermost atom lies at a depth of 0.0 Å for Cl, 0.4 Å for K and 2.3 Å for Pd", "hse06_gap_eV": 2.14, "r2scan_rvv10_gap_without_spin_orbit_coupling_eV": 1.23, "spin_orbit_coupling_included": true, "bare_ionisation_energy_eV": 6.74, "bare_electron_affinity_eV": 4.6}, "film": {"formula": "RuO2", "space_group": "P4_2/mnm", "lattice_lengths_A": [4.469, 4.469, 3.11], "face": "(110)", "cells_in_the_ending": 1, "outer_planes_before_relaxing": "O, Ru₂O₂ at 1.2 Å, O at 2.5 Å", "on_the_relaxed_bare_face": "each element's outermost atom lies at a depth of 0.0 Å for O and 1.1 Å for Ru", "note": "The lattice lengths are the unstrained crystal's, and the bare levels the strained film's.", "bare_work_function_eV": 5.53}, "fit": "5 cells of RuO₂(110) on 2 of K₂PdCl₆(100), with [1-11] along [011], in 92.5 Å² and 210 atoms; the film is strained by −2.2% and −3.7% in the plane and +1.2% along its normal", "values": {"electron_barrier_eV": 0.37, "hole_barrier_eV": 1.77, "work_of_separation_J_per_m2": 0.62, "shortest_distance_across_A": 2.31, "interface_dipole_eV": 0.56}, "standard_errors": {"electron_barrier_eV": 0.2, "hole_barrier_eV": 0.2, "interface_dipole_eV": 0.2}, "definitions": {"electron_barrier_eV": "The substrate's conduction edge less the Fermi level.", "hole_barrier_eV": "The Fermi level less the substrate's valence edge.", "work_of_separation_J_per_m2": "The energy to part the interface into two relaxed slabs, with the film still strained.", "shortest_distance_across_A": "The shortest distance between an atom of the substrate and one of the film.", "interface_dipole_eV": "How far joining raises the film's levels against the substrate's, from where a common vacuum level puts them.", "standard_errors": "Rough allowances for tied endings, a field in a slab, charge in r²SCAN's bands or a semimetal's gap on the k-mesh. They aren't statistical, and leave out the method's own error."}, "search": ["the learned potential PET-MAD, with D3's dispersion, relaxed 32 placings, and has a work of separation of 0.41 J/m² for this one", "K₂PdCl₆ ends, before relaxing and in one cell of its face, in KCl, PdCl₄ at 2.4 Å (the cut goes through a plane of K₂Cl₂, and leaves it partly filled, with KCl)", "RuO₂ ends, before relaxing and in one cell of its face, in O, Ru₂O₂ at 1.2 Å, O at 2.5 Å"], "other_endings": [], "bonding": "shortest distance across 2.31 Å (Ru–Cl, the film's atom first); contacts within 1.17 times their covalent radii and 0.7 Å of both atoms' shortest: Ru–Cl 3.2 per nm² at 2.31–2.49 Å, O–K 3.2 per nm² at 2.60–2.77 Å", "structure": {"cell_A": [[6.802, 0.0, 0.0], [0.0, 13.605, 0.0], [0.0, 0.0, 51.2]], "symbols": "K Cl Pd Cl Cl Cl Cl Cl K K Cl Pd Cl Cl Cl Cl Cl K K Cl Pd Cl Cl Cl Cl Cl K K Cl Pd Cl Cl Cl Cl Cl K K Cl Pd Cl Cl Cl Cl Cl K K Cl Pd Cl Cl Cl Cl Cl K K Cl Pd Cl Cl Cl Cl Cl K K Cl Pd Cl Cl Cl Cl Cl K K Cl Pd Cl Cl Cl Cl Cl K K Cl Pd Cl Cl Cl Cl Cl K O Ru Ru O O O O Ru Ru O O O O Ru Ru O O O O Ru Ru O O O O Ru Ru O O O O Ru Ru O O O O Ru Ru O O O O Ru Ru O O O O Ru Ru O O O O Ru Ru O O O O Ru Ru O O O O Ru Ru O O O O Ru Ru O O O O Ru Ru O O O O Ru Ru O O O O Ru Ru O O O O Ru Ru O O O O Ru Ru O O O O Ru Ru O O O O Ru Ru O O O", "substrate_atoms": 90, "positions_from_the_learned_potential_A": [[6.74, 3.4, 7.18], [6.78, 13.6, 6.73], [0.0, 13.6, 9.07], [5.15, 1.62, 9.12], [1.65, 5.16, 9.09], [5.16, 5.16, 9.13], [1.64, 1.64, 9.09], [0.02, 13.6, 11.39], [3.41, 13.6, 11.51], [0.0, 3.4, 11.59], [3.39, 3.4, 11.64], [3.4, 3.4, 13.97], [1.76, 5.04, 13.97], [5.04, 1.76, 13.97], [1.76, 1.76, 13.97], [5.04, 5.04, 13.97], [3.4, 3.4, 16.29], [-0.0, 3.4, 16.37], [3.4, -0.0, 16.37], [0.0, 0.0, 16.45], [0.0, 0.0, 18.78], [5.16, 1.64, 18.78], [1.64, 5.16, 18.78], [5.16, 5.16, 18.78], [1.64, 1.64, 18.78], [0.0, 0.0, 21.1], [3.4, -0.0, 21.18], [-0.0, 3.4, 21.18], [3.4, 3.4, 21.26], [3.4, 3.4, 23.59], [1.76, 5.04, 23.59], [5.04, 1.76, 23.59], [1.76, 1.76, 23.59], [5.04, 5.04, 23.59], [3.41, 3.34, 25.91], [0.01, 3.5, 25.96], [3.39, 13.57, 25.97], [0.12, 0.37, 26.44], [6.52, 0.21, 28.71], [4.56, 1.41, 28.45], [1.76, 5.26, 27.99], [5.33, 5.1, 28.29], [0.83, 2.18, 29.14], [1.84, 5.85, 31.32], [3.43, 3.55, 30.14], [6.74, 10.2, 7.18], [6.78, 6.8, 6.73], [0.0, 6.8, 9.07], [5.15, 8.42, 9.12], [1.65, 11.96, 9.09], [5.16, 11.96, 9.13], [1.64, 8.44, 9.09], [0.02, 6.8, 11.39], [3.41, 6.8, 11.51], [0.0, 10.2, 11.59], [3.39, 10.2, 11.64], [3.4, 10.2, 13.97], [1.76, 11.85, 13.97], [5.04, 8.56, 13.97], [1.76, 8.56, 13.97], [5.04, 11.85, 13.97], [3.4, 10.2, 16.29], [-0.0, 10.2, 16.37], [3.4, 6.8, 16.37], [-0.0, 6.8, 16.45], [-0.0, 6.8, 18.78], [5.16, 8.44, 18.78], [1.64, 11.96, 18.78], [5.16, 11.96, 18.78], [1.64, 8.44, 18.78], [-0.0, 6.8, 21.1], [3.4, 6.8, 21.18], [-0.0, 10.2, 21.18], [3.4, 10.2, 21.26], [3.4, 10.2, 23.59], [1.76, 11.85, 23.59], [5.04, 8.56, 23.59], [1.76, 8.56, 23.59], [5.04, 11.85, 23.59], [3.39, 10.21, 25.92], [0.03, 10.29, 25.89], [3.44, 6.9, 25.99], [6.69, 7.05, 26.02], [0.08, 6.79, 28.32], [5.19, 8.29, 28.76], [1.72, 12.62, 28.87], [5.26, 11.9, 28.22], [1.68, 8.47, 28.4], [5.94, 13.44, 31.14], [0.14, 10.41, 30.11], [0.6, 2.98, 44.47], [3.33, 1.61, 43.13], [1.29, 4.33, 43.33], [2.97, 3.49, 43.29], [5.06, 2.45, 43.28], [0.62, 2.97, 42.02], [3.33, 1.62, 41.26], [0.61, 2.98, 40.07], [4.01, 2.98, 40.02], [5.69, 2.14, 40.05], [2.34, 3.81, 40.05], [3.33, 1.62, 38.78], [0.62, 2.97, 38.1], [3.33, 1.61, 36.84], [1.3, 4.35, 36.86], [2.96, 3.5, 36.86], [5.06, 2.45, 36.85], [0.61, 2.97, 35.64], [3.32, 1.61, 34.92], [0.57, 2.98, 33.77], [3.95, 2.89, 33.54], [5.67, 2.11, 33.56], [2.29, 3.78, 33.58], [3.35, 1.62, 32.21], [1.97, 5.7, 44.47], [4.7, 4.33, 43.13], [2.65, 7.06, 43.33], [4.33, 6.21, 43.29], [6.42, 5.17, 43.28], [1.98, 5.69, 42.02], [4.69, 4.34, 41.26], [1.98, 5.7, 40.07], [5.37, 5.7, 40.02], [0.25, 4.86, 40.05], [3.7, 6.53, 40.05], [4.7, 4.34, 38.78], [1.98, 5.69, 38.1], [4.69, 4.33, 36.81], [2.65, 7.04, 36.85], [4.32, 6.21, 36.84], [6.42, 5.17, 36.83], [1.98, 5.68, 35.59], [4.66, 4.31, 34.87], [1.94, 5.7, 33.63], [5.33, 5.68, 33.59], [0.21, 4.85, 33.65], [3.67, 6.55, 33.62], [4.64, 4.3, 32.46], [3.33, 8.42, 44.47], [6.06, 7.05, 43.13], [4.01, 9.78, 43.33], [5.69, 8.93, 43.29], [0.98, 7.89, 43.28], [3.34, 8.42, 42.02], [6.05, 7.06, 41.26], [3.34, 8.42, 40.07], [6.74, 8.42, 40.02], [1.61, 7.58, 40.05], [5.06, 9.25, 40.05], [6.06, 7.06, 38.78], [3.34, 8.41, 38.1], [6.05, 7.05, 36.83], [4.02, 9.77, 36.87], [5.69, 8.94, 36.85], [0.98, 7.89, 36.84], [3.35, 8.41, 35.63], [6.02, 7.06, 34.89], [3.32, 8.42, 33.76], [6.73, 8.41, 33.59], [1.61, 7.59, 33.69], [5.05, 9.27, 33.57], [6.03, 7.06, 32.49], [4.69, 11.14, 44.47], [0.61, 9.77, 43.13], [5.38, 12.5, 43.33], [0.25, 11.66, 43.29], [2.34, 10.61, 43.28], [4.7, 11.14, 42.02], [0.61, 9.78, 41.26], [4.7, 11.14, 40.07], [1.29, 11.14, 40.02], [2.97, 10.3, 40.05], [6.43, 11.98, 40.05], [0.61, 9.78, 38.78], [4.7, 11.14, 38.1], [0.62, 9.78, 36.83], [5.39, 12.51, 36.84], [0.26, 11.66, 36.83], [2.35, 10.62, 36.84], [4.7, 11.14, 35.63], [0.61, 9.78, 34.9], [4.7, 11.15, 33.76], [1.31, 11.17, 33.62], [2.98, 10.31, 33.62], [6.42, 11.95, 33.65], [0.66, 9.76, 32.48], [6.05, 0.26, 44.47], [1.97, 12.49, 43.13], [6.74, 1.61, 43.33], [1.61, 0.77, 43.29], [3.7, 13.33, 43.28], [6.06, 0.25, 42.02], [1.97, 12.5, 41.26], [6.06, 0.25, 40.07], [2.65, 0.25, 40.02], [4.33, 13.02, 40.05], [0.98, 1.09, 40.05], [1.97, 12.5, 38.78], [6.06, 0.25, 38.1], [1.99, 12.5, 36.81], [6.73, 1.6, 36.85], [1.61, 0.78, 36.86], [3.71, 13.34, 36.85], [6.08, 0.26, 35.55], [2.0, 12.55, 34.88], [6.1, 0.24, 33.6], [2.73, 0.36, 33.49], [4.36, 13.03, 33.61], [1.0, 1.15, 33.52], [2.01, 12.54, 32.5]], "relaxed_positions_A": [[6.74, 3.4, 7.18], [6.78, 13.6, 6.73], [0.0, 13.6, 9.07], [5.15, 1.62, 9.12], [1.65, 5.16, 9.09], [5.16, 5.16, 9.13], [1.64, 1.64, 9.09], [0.02, 13.6, 11.39], [3.41, 13.6, 11.51], [0.0, 3.4, 11.59], [3.39, 3.4, 11.64], [3.4, 3.4, 13.97], [1.76, 5.04, 13.97], [5.04, 1.76, 13.97], [1.76, 1.76, 13.97], [5.04, 5.04, 13.97], [3.4, 3.4, 16.29], [0.0, 3.4, 16.37], [3.4, 0.0, 16.37], [0.0, 0.0, 16.45], [0.0, 0.0, 18.78], [5.16, 1.64, 18.78], [1.64, 5.16, 18.78], [5.16, 5.16, 18.78], [1.64, 1.64, 18.78], [0.0, 0.0, 21.1], [3.4, 0.0, 21.18], [0.0, 3.4, 21.18], [3.4, 3.4, 21.26], [3.4, 3.4, 23.59], [1.76, 5.04, 23.59], [5.04, 1.76, 23.59], [1.76, 1.76, 23.59], [5.04, 5.04, 23.59], [3.44, 3.41, 25.91], [-0.22, 3.67, 25.88], [3.5, 13.54, 25.97], [1.5, 1.78, 27.57], [7.08, 0.61, 29.14], [5.16, 1.56, 28.23], [1.48, 5.1, 27.93], [5.06, 5.46, 28.5], [0.41, 2.42, 30.81], [1.76, 5.47, 31.05], [3.26, 3.21, 29.74], [6.74, 10.2, 7.18], [6.78, 6.8, 6.73], [0.0, 6.8, 9.07], [5.15, 8.42, 9.12], [1.65, 11.96, 9.09], [5.16, 11.96, 9.13], [1.64, 8.44, 9.09], [0.02, 6.8, 11.39], [3.41, 6.8, 11.51], [0.0, 10.2, 11.59], [3.39, 10.2, 11.64], [3.4, 10.2, 13.97], [1.76, 11.85, 13.97], [5.04, 8.56, 13.97], [1.76, 8.56, 13.97], [5.04, 11.85, 13.97], [3.4, 10.2, 16.29], [0.0, 10.2, 16.37], [3.4, 6.8, 16.37], [0.0, 6.8, 16.45], [0.0, 6.8, 18.78], [5.16, 8.44, 18.78], [1.64, 11.96, 18.78], [5.16, 11.96, 18.78], [1.64, 8.44, 18.78], [0.0, 6.8, 21.1], [3.4, 6.8, 21.18], [0.0, 10.2, 21.18], [3.4, 10.2, 21.26], [3.4, 10.2, 23.59], [1.76, 11.85, 23.59], [5.04, 8.56, 23.59], [1.76, 8.56, 23.59], [5.04, 11.85, 23.59], [3.42, 10.22, 25.93], [0.0, 10.0, 25.79], [3.38, 6.8, 25.98], [6.6, 6.97, 25.94], [0.08, 6.89, 28.33], [5.5, 8.73, 28.74], [2.34, 13.32, 29.68], [6.76, 12.49, 27.54], [1.94, 8.26, 28.33], [5.76, 13.01, 30.84], [0.9, 10.64, 29.8], [0.42, 2.36, 44.12], [3.15, 1.0, 42.79], [1.11, 3.72, 42.99], [2.79, 2.88, 42.95], [4.87, 1.84, 42.93], [0.43, 2.36, 41.68], [3.15, 1.0, 40.91], [0.43, 2.36, 39.73], [3.83, 2.36, 39.68], [5.5, 1.53, 39.7], [2.16, 3.2, 39.7], [3.15, 1.0, 38.44], [0.43, 2.36, 37.76], [3.15, 1.0, 36.46], [1.11, 3.72, 36.51], [2.78, 2.88, 36.49], [4.89, 1.83, 36.49], [0.45, 2.37, 35.23], [3.15, 1.0, 34.52], [0.45, 2.35, 33.3], [3.89, 2.43, 33.2], [5.53, 1.51, 33.25], [2.18, 3.23, 33.24], [3.18, 1.02, 32.19], [1.78, 5.08, 44.12], [4.51, 3.72, 42.79], [2.47, 6.44, 42.99], [4.15, 5.6, 42.95], [6.23, 4.56, 42.93], [1.79, 5.08, 41.68], [4.51, 3.72, 40.91], [1.79, 5.08, 39.73], [5.19, 5.08, 39.68], [0.06, 4.25, 39.7], [3.52, 5.92, 39.7], [4.51, 3.72, 38.44], [1.79, 5.08, 37.76], [4.52, 3.72, 36.49], [2.47, 6.42, 36.53], [4.15, 5.61, 36.49], [6.25, 4.56, 36.49], [1.8, 5.07, 35.27], [4.53, 3.71, 34.57], [1.79, 5.1, 33.33], [5.2, 5.06, 33.22], [0.07, 4.24, 33.29], [3.53, 5.92, 33.37], [4.51, 3.75, 31.96], [3.14, 7.81, 44.12], [5.87, 6.44, 42.79], [3.83, 9.16, 42.99], [5.51, 8.32, 42.95], [0.79, 7.28, 42.93], [3.15, 7.8, 41.68], [5.87, 6.44, 40.91], [3.15, 7.8, 39.73], [6.55, 7.8, 39.68], [1.42, 6.97, 39.7], [4.88, 8.64, 39.7], [5.87, 6.44, 38.44], [3.15, 7.8, 37.76], [5.88, 6.44, 36.45], [3.83, 9.16, 36.55], [5.5, 8.32, 36.51], [0.81, 7.27, 36.5], [3.17, 7.8, 35.32], [5.88, 6.46, 34.51], [3.17, 7.8, 33.47], [6.6, 7.87, 33.18], [1.44, 7.0, 33.42], [4.89, 8.65, 33.24], [5.89, 6.47, 32.17], [4.5, 10.53, 44.12], [0.43, 9.16, 42.79], [5.19, 11.88, 42.99], [0.06, 11.04, 42.95], [2.15, 10.0, 42.93], [4.51, 10.52, 41.68], [0.43, 9.17, 40.91], [4.51, 10.53, 39.73], [1.11, 10.53, 39.68], [2.78, 9.69, 39.7], [6.24, 11.36, 39.7], [0.43, 9.17, 38.44], [4.51, 10.52, 37.76], [0.43, 9.16, 36.5], [5.2, 11.9, 36.51], [0.06, 11.05, 36.51], [2.16, 9.99, 36.51], [4.51, 10.52, 35.31], [0.41, 9.16, 34.59], [4.5, 10.52, 33.46], [1.05, 10.42, 33.21], [2.78, 9.66, 33.3], [6.21, 11.33, 33.3], [0.47, 9.13, 31.88], [5.86, -0.36, 44.12], [1.79, 11.88, 42.79], [6.55, 1.0, 42.99], [1.42, 0.16, 42.95], [3.51, 12.72, 42.93], [5.87, -0.36, 41.68], [1.79, 11.89, 40.91], [5.87, -0.36, 39.73], [2.47, -0.36, 39.68], [4.14, 12.41, 39.7], [0.8, 0.48, 39.7], [1.79, 11.89, 38.44], [5.88, -0.36, 37.76], [1.79, 11.88, 36.47], [6.56, 1.0, 36.49], [1.42, 0.16, 36.47], [3.52, 12.72, 36.47], [5.87, -0.36, 35.22], [1.78, 11.87, 34.53], [5.88, -0.38, 33.28], [2.46, -0.38, 33.24], [4.14, 12.39, 33.31], [0.8, 0.46, 33.25], [1.77, 11.81, 32.15]], "largest_force_eV_per_A": 0.101}, "notes_on_the_results": {"warnings": ["K₂PdCl₆'s bare levels, and so the dipole, are those of its partly filled plane, and may be far from a real surface's. So may the line-up, where the crystals hardly bond.", "The Fermi level has reached r²SCAN's own conduction band, whose carriers hold it back, so the barriers are less sure. The edges are read just behind the relaxed atoms.", "The joined cell has rearranged, moving an atom of K in K₂PdCl₆ by 3.4 Å, and another search could end elsewhere.", "The crystals have begun to react or mix, and the values include that. These atoms have lost at least half of their shortest bonds to their own crystal, and are bonded to the other: 1 Cl of K₂PdCl₆ (from Pd to Ru).", "Relaxation hadn't settled in the joined cell (0.10 eV/Å)."]}, "run_times": ["structure search with the learned potential PET-MAD and D3 (210 atoms): 769 s on 16 vCPUs (AMD EPYC).", "r²SCAN+rVV10 potentials and edges of a bulk crystal in our DFT code (9 atoms): 6 s on 16 vCPUs (AMD EPYC).", "HSE06 band edges of a bulk crystal in our DFT code (9 atoms): 10 s on 16 vCPUs (AMD EPYC).", "r²SCAN+rVV10 relaxation of a slab in our DFT code, 5 runs (90 to 210 atoms): 75 to 3,938 s each on 16 vCPUs (Intel Xeon).", "r²SCAN+rVV10 single point of a slab in our DFT code (210 atoms): 912 s on 60 vCPUs (Intel Xeon).", "r²SCAN+rVV10 single point of a slab in our DFT code, 2 runs (90 to 120 atoms): 184 to 245 s each on 16 vCPUs (Intel Xeon)."]}